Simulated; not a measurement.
{"series": "Ordered monolayers: R = 12,12,12-trifluorododecyl; bare Ru(0001); 3.97 molecules per nm²", "what_changes": "the head", "about": "These values are gathered from the members' own records, and the series may have further members that aren't given here. A pair of members is compared in the methods that have both. The methods disagree on it if two put it in opposite orders, each by more than any stated margin, and it's otherwise too close to tell if one is within that margin. Signs are counted likewise. A percentage is null where the mean size is within the margin. Agreement between methods doesn't show that they're right.", "quantities": [{"quantity": "the energy of the equation, per molecule, in eV", "methods_and_checks": ["Plane-wave PAW DFT in VASP 6.6.1, at 0 K with no vibrations. rev-vdW-DF2 relaxed the structures, and r²SCAN+rVV10, optB88-vdW and BEEF-vdW are single points on those. These calculations missed our marks against measured monolayers, as their changes of work function are off by 69 to 87%, mostly too negative, and their energies are unchecked. A second, harder search of 55 random layers found a packing over 0.1 eV lower for 3 of them, by up to 0.3 eV (16%). It moved their changes of work function, which depend strongly on the packing, by about 0.14 eV (12%) on average, and by up to 1.6 eV."], "members": [{"member": "R–COOH → RCOO* + ½ H₂", "rev-vdW-DF2": -2.29, "r²SCAN+rVV10": -2.47, "optB88-vdW": -2.81, "BEEF-vdW": -1.9}, {"member": "R–PO(OH)₂ → RPO₃H* + ½ H₂", "rev-vdW-DF2": -3.02, "r²SCAN+rVV10": -3.36, "optB88-vdW": -3.53, "BEEF-vdW": -2.35}, {"member": "R–SH → RS* + ½ H₂", "rev-vdW-DF2": -3.1, "r²SCAN+rVV10": -3.31, "optB88-vdW": -3.45, "BEEF-vdW": -2.53}], "agreement": {"margin": 0.1, "all methods": {"on_each_member's_sign": {"agree": 3, "disagree": 0}, "on_each_pair's_order": {"agree": 2, "disagree": 0, "too_close_to_tell": 1}}, "r²SCAN+rVV10 against rev-vdW-DF2": {"on_each_member's_sign": {"agree": 3, "disagree": 0}, "on_each_pair's_order": {"agree": 2, "disagree": 0, "too_close_to_tell": 1}, "mean_difference": -0.243, "mean_absolute_difference_as_percent_of_the_mean_size": 8.7, "mean_absolute_difference_in_changes_between_members_as_percent_of_their_mean_size": 19.8}, "optB88-vdW against rev-vdW-DF2": {"on_each_member's_sign": {"agree": 3, "disagree": 0}, "on_each_pair's_order": {"agree": 2, "disagree": 0, "too_close_to_tell": 1}, "mean_difference": -0.46, "mean_absolute_difference_as_percent_of_the_mean_size": 16.4, "mean_absolute_difference_in_changes_between_members_as_percent_of_their_mean_size": 21.0}, "BEEF-vdW against rev-vdW-DF2": {"on_each_member's_sign": {"agree": 3, "disagree": 0}, "on_each_pair's_order": {"agree": 2, "disagree": 0, "too_close_to_tell": 1}, "mean_difference": 0.543, "mean_absolute_difference_as_percent_of_the_mean_size": 19.4, "mean_absolute_difference_in_changes_between_members_as_percent_of_their_mean_size": 34.6}}}, {"quantity": "the change of work function, in eV", "methods_and_checks": ["Plane-wave PAW DFT in VASP 6.6.1, at 0 K with no vibrations. rev-vdW-DF2 relaxed the structures, and r²SCAN+rVV10, optB88-vdW and BEEF-vdW are single points on those. These calculations missed our marks against measured monolayers, as their changes of work function are off by 69 to 87%, mostly too negative, and their energies are unchecked. A second, harder search of 55 random layers found a packing over 0.1 eV lower for 3 of them, by up to 0.3 eV (16%). It moved their changes of work function, which depend strongly on the packing, by about 0.14 eV (12%) on average, and by up to 1.6 eV."], "members": [{"member": "R–COOH → RCOO* + ½ H₂", "rev-vdW-DF2": -0.61, "r²SCAN+rVV10": -0.62, "optB88-vdW": -0.55, "BEEF-vdW": -0.43}, {"member": "R–PO(OH)₂ → RPO₃H* + ½ H₂", "rev-vdW-DF2": -1.51, "r²SCAN+rVV10": -1.48, "optB88-vdW": -1.46, "BEEF-vdW": -1.29}, {"member": "R–SH → RS* + ½ H₂", "rev-vdW-DF2": -0.88, "r²SCAN+rVV10": -0.88, "optB88-vdW": -0.83, "BEEF-vdW": -0.7}], "agreement": {"margin": 0.3, "all methods": {"on_each_member's_sign": {"agree": 3, "disagree": 0}, "on_each_pair's_order": {"agree": 2, "disagree": 0, "too_close_to_tell": 1}}, "r²SCAN+rVV10 against rev-vdW-DF2": {"on_each_member's_sign": {"agree": 3, "disagree": 0}, "on_each_pair's_order": {"agree": 2, "disagree": 0, "too_close_to_tell": 1}, "mean_difference": 0.00667, "mean_absolute_difference_as_percent_of_the_mean_size": 1.3, "mean_absolute_difference_in_changes_between_members_as_percent_of_their_mean_size": 4.4}, "optB88-vdW against rev-vdW-DF2": {"on_each_member's_sign": {"agree": 3, "disagree": 0}, "on_each_pair's_order": {"agree": 2, "disagree": 0, "too_close_to_tell": 1}, "mean_difference": 0.0533, "mean_absolute_difference_as_percent_of_the_mean_size": 5.3, "mean_absolute_difference_in_changes_between_members_as_percent_of_their_mean_size": 1.1}, "BEEF-vdW against rev-vdW-DF2": {"on_each_member's_sign": {"agree": 3, "disagree": 0}, "on_each_pair's_order": {"agree": 2, "disagree": 0, "too_close_to_tell": 1}, "mean_difference": 0.193, "mean_absolute_difference_as_percent_of_the_mean_size": 19.3, "mean_absolute_difference_in_changes_between_members_as_percent_of_their_mean_size": 4.4}}}]}